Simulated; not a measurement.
{"formula": "CsCmNb2O7", "space_group": "Pmc2_1", "property": "magnetic ground state among collinear orders", "method": {"name": "r²SCAN", "program": "dft", "known_error": "On compounds of Ce, Yb and the actinides in our tests, it told rightly whether a magnet has a net moment or is an antiferromagnet in 29 of 41, and gave moments to 30 of 43 that have no magnetic order."}, "notes": ["The moments are spins alone, and a site's is that within a sphere whose radius is about 0.4 of its atom's shortest bond.", "The values with spin–orbit coupling rest on a further run, with no atom moved and the spins started along c. All the others leave it out.", "Nearly all the compounds of Cm from which the hull is built are copies of like elements' compounds, so a missing competing phase is likelier than usual.", "The gap in r²SCAN is typically 20 to 30% too narrow, by our tests.", "With spin–orbit coupling a gap in r²SCAN is usually too narrow, so it needn't be nearer the real one than the gap without."], "caution": "Some of these results are doubtful; see the notes after them.", "values": {"magnetic_order": "antiferromagnetic", "kind_of_order_is_decided_in_this_method": true, "net_moment_μB_per_formula_unit": 0.0, "site_moments_μB": {"Cm": [6.37, -6.37]}, "with_spin_orbit": {"sizes_of_spin_moments_μB": {"Cm": 6.19}}, "without_it_on_the_same_k_points": {"sizes_of_spin_moments_μB": {"Cm": 6.37}}, "list_of_orders": [{"order": "spins opposed in all of the Cm–Cm pairs at 3.85 Å, none at 5.48 Å and all at 11.30 Å", "energy_meV_per_magnetic_atom": -9.0}, {"order": "the ground state's order (spins opposed in all of the Cm–Cm pairs at 3.85 Å, none at 5.48 Å and none at 11.30 Å)", "energy_meV_per_magnetic_atom": -9.0}, {"order": "spins opposed in half of the Cm–Cm pairs at 3.85 Å, none at 5.48 Å and none at 11.30 Å", "energy_meV_per_magnetic_atom": -5.1}, {"order": "spins opposed in half of the Cm–Cm pairs at 3.85 Å, none at 5.48 Å and all at 11.30 Å", "energy_meV_per_magnetic_atom": -5.1}, {"order": "parallel spins", "energy_meV_per_magnetic_atom": 0}]}, "structure": {"cell": {"a": 11.304, "b": 5.416, "c": 5.483}, "sites": [["Cs", "2a", 0, 0.2366, 0], ["Cm", "2b", 0.5, 0.2503, 0.0279], ["Nb", "4c", 0.2986, 0.2484, 0.4862], ["O", "2b", 0.5, 0.1704, 0.4524], ["O", "4c", 0.1448, 0.3009, 0.4948], ["O", "4c", 0.3083, 0.0581, 0.1674], ["O", "4c", 0.3569, 0.4633, 0.7579]], "relaxed_in": "r²SCAN", "starting_structure": "a guess, made by putting other elements into another crystal's structure, with its cell estimated from like compounds, by learned potentials and a fit to DFT's volumes"}, "ground_state": {"method": "r²SCAN", "program": "dft", "energy_above_hull_meV_per_atom": 14}, "notes_on_the_results": {"notes": ["By their coarse meshes of k-points, the list's energies can be several meV off.", "Spins are opposed in all of the Cm–Cm pairs at 3.85 Å and in none at 5.42 Å. The spins form alternating (001) layers, 2.7 Å apart.", "This is the lowest state found from 12 collinear starts. The list's distances and energies, per Cm, are from rougher runs with fewer k-points, on the structure relaxed from parallel spins. With the full k-points, and relaxed only where that promised a gain, this state lies 9.0 meV per Cm below parallel spins. Relaxing this order promised next to no gain, so its structure is the one to which the parallel start relaxed. The list leaves out further states, from −4.4 up."]}}